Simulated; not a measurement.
{"reaction": "Al(CH3)2Cl + BCl3 → Al(CH3)Cl2 + BCl2CH3", "what": "Exchange of ligands in the gas: CH3 on Al changes places with Cl on the B of BCl3.", "about": "One reaction of two uncharged molecules in the gas. The first is a precursor for atomic layer or chemical vapour deposition, a fragment of one or the product of its earlier exchanges, and the other a co-reactant, etchant, by-product or radical that it may meet. Such reactions run where doses overlap, and are only analogues of those on a surface. The reaction was listed by rule, so the same pair may react faster in another way, and its molecules may never have been made. Each is taken as a monomer, though some, such as BH3 and many of Al's, dimerise. Formulas show which atoms are joined, and no multiple bonds.", "method": {"program": "PySCF 2.15.1, in Gaussian basis sets with density fitting. Elements beyond Kr have scalar-relativistic core potentials, and lighter ones no relativity.", "search": "The learned potential OrbMol-v2 searched each molecule's shapes, conformers and spins. It sought the path from random guesses with the bonds half made, and by drawing the free molecules together, and followed each saddle down on both sides. Isomers of one complex are taken to interconvert freely.", "structures": "The lowest few forms of each molecule and the lowest path's saddles were relaxed in ωB97X-D3(BJ), in def2-TZVP with def2-SVP on C and H. So were that path's intermediates, and the reactants' complex and the deepest one where the potential binds them by over 34 kJ/mol, in one whole spin. That functional also gave the harmonic vibrations (by finite differences), the dipoles, the Mayer bond orders and the Hirshfeld charges, whose free atoms are spherical, spin-restricted Hartree–Fock ones.", "energies": "Single points on those structures in def2-TZVPD, with no counterpoise correction. ωB97M-V is the main method, and each molecule has the spin that is lowest in it. Open shells are unrestricted, and so is a singlet saddle, pair's complex or molecule with a partly filled d shell, where ωB97X-D3(BJ) finds that lower. Those states were tested for stability only in that functional, from which the others start. The d⁰ molecules of Cr, Ru and Os were tested too, unless a doubt says otherwise, but are taken as open shells only where all four functionals prefer that by 8 kJ/mol or more, since exact exchange favours it. Other singlet molecules are restricted and untested. r²SCAN has no exact exchange, and usually puts barriers too low. Spin–orbit coupling is left out, but for the levels of free O, OH and halogen atoms, which are from separate first-order PBE0 runs in our DFT code.", "CCSD(T)": "On restricted Hartree–Fock orbitals with a frozen core, in def2-TZVPP, plus MP2's change on going to def2-QZVPP. It isn't extrapolated to a complete basis. Transition metals' outer s and p shells, and the d shells of Ga to Br and In to I, are correlated in these valence bases with no counterpoise correction, which overbinds their saddles and complexes (by up to 26 kJ/mol, or 39%, in a few tests in MP2).", "thermal_terms": "Ideal gases at 1 bar, of rigid rotors with unscaled harmonic vibrations, each in one conformer. The entropy of modes under about 100 cm⁻¹ is damped by Grimme's formula. All the methods share these terms.", "rates": "Transition-state theory from the free reactants over each saddle, with Eckart's tunnelling. That is in series with their meeting, as hard spheres 5 Å across, and with the products' parting, by detailed balance with such a meeting (or for a single product, with its falling apart at kT/h). They're forward rates, in the limit of high pressure, with any complex in a steady state. An error of 10 kJ/mol changes one eightfold at 300 °C. The shared entropies' error can be tenfold too, and isn't in the spread."}, "known_errors": ["Against measurements on small molecules, ωB97M-V missed three of our five marks. Its reaction enthalpies are off by 7 kJ/mol on average (8%) in 27 cases with no transition metal, which passed, and by 20 (24%) in 14 with one, which missed. Its 16 rates of abstraction are off threefold on average, which passed. Its 12 other rates are off twentyfold, and their changes between like cases by 106%, which missed. The worst are its only two of transition metals: Ti(NMe2)4 with NH3 is ten million times too slow, for no known reason, and Fe(CO)4 with H2, which changes spin, 20,000 times too fast. Its 20 activation energies are off by 7 kJ/mol (42%), which missed. In that order CCSD(T), which lacks that Ti case, is off by 6%, 16%, elevenfold, eightfold and 21%. Four more cases have no calculated rate. Nearly all the rates are of silanes and germanes, and none is of Mo, W, Ru, Rh or Ir, nor of an exchange between centres, a silylation, an addition to an oxo or a transfer of O.", "In 47 random cases with a rate, most of them small, a separate search from other random starts gave one over ten times higher in 1 (2%), by 300,000 times, and over ten times lower in 2.", "DFT refines only the potential's lowest saddle for a stage, unless that fails. "], "molecules": {"Al(CH3)2Cl": {"spin": "singlet", "reacting_bonds": ["Al–C 1.94 Å, order 1.10"], "charges_e": ["Al +0.58"], "dipole_D": 2.18, "symmetry_number": 2}, "BCl3": {"spin": "singlet", "reacting_bonds": ["B–Cl 1.74 Å, order 1.33"], "charges_e": ["B +0.16"], "dipole_D": 0.0, "symmetry_number": 6}, "Al(CH3)Cl2": {"spin": "singlet", "reacting_bonds": ["Al–Cl 2.09 Å, order 1.21"], "charges_e": ["Al +0.56"], "dipole_D": 2.13, "symmetry_number": 2}, "BCl2CH3": {"spin": "singlet", "reacting_bonds": ["B–C 1.56 Å, order 1.21"], "charges_e": ["B +0.18"], "dipole_D": 1.52, "symmetry_number": 2}}, "reaction_enthalpy_at_298_K_kJ_mol": {"ωB97M-V": -96.4, "PW6B95-D3(BJ)": -95.4, "PBE0-D3(BJ)": -95.1, "r²SCAN-D4": -96.7, "CCSD(T)": -98.4, "range": "3.3 kJ/mol, 3% of their mean size", "signs": "agree"}, "of_which_zero_point_kJ_mol": 4.5, "reaction_entropy_at_298_K_J_mol_K": 6.0, "ωB97M-V_reaction_free_energy_at_1_bar_kJ_mol": {"100 °C": -98.6, "200 °C": -99.1, "300 °C": -99.4, "400 °C": -99.8}, "paths": [{"whole_spin": "singlet", "tries": 192, "path": "The lowest found. A lower one may exist.", "stages": [{"saddle_between": "the reactants' complex and the products' complex, by descents in DFT", "imaginary_mode_cm-1": "300i", "enthalpy_over_the_free_reactants_at_298_K_kJ_mol": {"ωB97M-V": 8.8, "PW6B95-D3(BJ)": 7.1, "PBE0-D3(BJ)": 3.6, "r²SCAN-D4": 4.4, "CCSD(T)": 13.9, "range": "10.3 kJ/mol, of values near zero", "signs": "agree"}, "of_which_zero_point_kJ_mol": 4.7, "entropy_at_298_K_J_mol_K": -180.5, "parting": ["Al–C 1.99 Å, order 0.89", "B–Cl 1.83 Å, order 1.01"], "forming": ["Al–Cl 2.43 Å, order 0.41", "B–C 2.43 Å, order 0.25"], "charge_on_the_first_reactants_atoms_e": -0.13, "structure_Å": "Al 0.00 0.00 0.00; C 1.82 0.15 0.64; H 1.86 0.69 1.60; H 2.43 0.73 -0.08; H 2.30 -0.83 0.78; C -0.47 -1.17 -1.54; H -1.51 -1.04 -1.85; H -0.12 -2.17 -1.81; H 0.14 -0.50 -2.19; Cl -1.23 1.72 -0.05; Cl 0.64 -3.46 0.50; B -0.86 -2.58 0.41; Cl -2.30 -3.31 -0.25; Cl -1.12 -1.32 1.70"}], "lowest_complexes_found": [{"what": "the products' complex", "enthalpy_over_the_free_reactants_at_298_K_kJ_mol": {"ωB97M-V": -138.1, "PW6B95-D3(BJ)": -138.2, "PBE0-D3(BJ)": -143.2, "r²SCAN-D4": -139.7, "range": "5.1 kJ/mol, 4% of their mean size", "signs": "agree"}, "entropy_at_298_K_J_mol_K": -180.1, "parting": ["Al–C 3.77 Å, order 0.00", "B–Cl 2.01 Å, order 0.72"], "forming": ["Al–Cl 2.26 Å, order 0.69", "B–C 1.57 Å, order 1.28"], "other_bonds_between_the_two": ["Al–Cl 2.26 Å, order 0.69"], "charge_on_the_first_reactants_atoms_e": 0.0}]}], "rates": {"°C": [100, 200, 300, 400], "log10_rate_constant_cm3_per_molecule_and_s": {"ωB97M-V": [-17.1, -16.6, -16.3, -16.0], "PW6B95-D3(BJ)": [-16.8, -16.4, -16.1, -15.9], "PBE0-D3(BJ)": [-16.3, -16.0, -15.8, -15.6], "r²SCAN-D4": [-16.4, -16.1, -15.9, -15.7], "CCSD(T)": [-17.8, -17.2, -16.7, -16.4], "range": [1.5, 1.2, 0.9, 0.8]}, "ωB97M-V_log10_chance_per_collision": [-7.5, -7.1, -6.9, -6.6], "ωB97M-V_limited_at_300_°C_by": "a saddle", "ωB97M-V_tunnelling_factor_at_the_highest_saddle": [1.1, 1.0, 1.0, 1.0]}, "run_times": ["search over shapes, conformers and spins, with the learned potential OrbMol-v2, 4 runs (4 to 10 atoms): 11 to 28 s each on 4 vCPUs (AMD EPYC).", "ωB97X-D3(BJ) relaxations and vibrations, and single points in four functionals, in PySCF, 4 runs (4 to 10 atoms): 66 to 141 s each on 4 vCPUs (AMD EPYC).", "search for a reaction's path, with the learned potential OrbMol-v2, 2 runs (14 atoms): 367 to 454 s each on 16 vCPUs (AMD EPYC).", "ωB97X-D3(BJ) saddle search and vibrations, and single points in four functionals, in PySCF (14 atoms): 1,762 s on 8 vCPUs (AMD EPYC).", "ωB97X-D3(BJ) relaxation of a complex, its vibrations, and single points in four functionals, in PySCF (14 atoms): 874 s on 8 vCPUs (AMD EPYC).", "CCSD(T) in a triple-zeta basis, and MP2 in that and a quadruple-zeta one, in PySCF (14 atoms): 3,127 s on 16 vCPUs (AMD EPYC).", "CCSD(T) in a triple-zeta basis, and MP2 in that and a quadruple-zeta one, in PySCF, 3 runs (7 to 10 atoms): 103 to 167 s each on 8 vCPUs (AMD EPYC).", "CCSD(T) in a triple-zeta basis, and MP2 in that and a quadruple-zeta one, in PySCF (4 atoms): 63 s on 4 vCPUs (AMD EPYC)."]}